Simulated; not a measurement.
{"material": "amorphous Al₅₅Si₄₅ oxynitride with 19% N", "family": "silicate, aluminate and oxynitride glasses", "design": {"Al": 55, "Mg": 0, "Sr": 0, "La": 0, "Y": 0, "Sc": 0, "Ta": 0, "Ti": 0, "nitrogen": 19}, "nominal_atomic_percent": {"Al": 21.36, "Si": 17.47, "O": 49.55, "N": 11.62}, "method": "One small cell of this glass, which a learned potential quenched from the melt. r²SCAN in the DFT code relaxed the atoms without spin, in a cell whose volume the potential had set, and HSE06 was run on the result. A gap lies between a cell's highest filled and lowest empty levels at Γ, so tail and defect states count. The formation energy is from the elements' crystals and O₂ and N₂ molecules, with no correction. The quench is many orders of magnitude faster than any real melt's, and the glass has no hydrogen or pores, so a deposited film may be denser or lighter. This composition may crystallise, unmix or lose nitrogen when it is really melted.", "check_against_measurements": "None of these values has been checked against measurements.", "atoms_in_the_cell": {"Al": 17, "N": 9, "O": 40, "Si": 14}, "shows_crystalline_order": false, "formation_energy_ev_per_atom": -2.612, "r2scan_gap_ev": 3.856, "hse06_gap_ev": 4.811, "relaxation": {"converged": true, "steps": 6, "energy_change_ev": -0.102, "largest_force_left_ev_per_angstrom": 0.048}, "structure_from_the_learned_potential": {"cubic_cell_side_angstrom": 9.929, "positions_angstrom": {"Al": [[1.16, 8.11, 8.218], [6.605, 4.604, 1.436], [7.147, 3.689, 8.891], [3.925, 5.082, 0.818], [8.262, 9.462, 3.513], [3.325, 7.716, 5.446], [1.04, 9.658, 6.158], [6.73, 5.075, 6.259], [1.58, 3.174, 0.308], [3.228, 2.495, 2.744], [1.819, 2.966, 6.866], [3.985, 9.644, 7.517], [8.483, 7.708, 6.075], [2.318, 5.522, 3.118], [0.584, 7.677, 3.869], [4.639, 2.076, 0.349], [4.174, 3.642, 5.08]], "N": [[8.14, 4.537, 2.427], [3.301, 3.266, 0.918], [9.382, 3.166, 4.345], [5.197, 5.435, 2.163], [4.411, 9.16, 5.785], [6.508, 0.04, 3.941], [1.128, 1.552, 6.024], [0.497, 5.735, 3.669], [4.447, 0.662, 9.104]], "O": [[5.908, 7.387, 4.207], [2.578, 6.166, 1.427], [1.29, 8.207, 9.899], [0.777, 1.646, 0.204], [4.652, 8.155, 8.526], [3.685, 8.537, 1.051], [0.689, 4.501, 6.281], [9.16, 5.563, 8.304], [1.732, 1.804, 3.293], [7.222, 5.325, 9.832], [1.654, 8.262, 5.15], [3.754, 6.563, 6.669], [9.779, 8.513, 7.02], [1.485, 8.156, 2.536], [8.454, 8.867, 1.905], [6.025, 3.222, 0.301], [6.197, 8.983, 0.647], [8.699, 1.841, 1.947], [8.635, 3.014, 9.441], [7.059, 8.618, 6.219], [3.507, 6.582, 4.007], [0.836, 4.156, 1.563], [3.404, 3.461, 6.564], [4.461, 2.076, 4.325], [4.726, 1.387, 2.06], [1.389, 3.798, 8.502], [4.331, 5.638, 9.169], [8.882, 7.991, 4.378], [6.726, 2.64, 3.382], [8.384, 5.677, 5.625], [2.235, 9.313, 7.489], [5.492, 4.899, 4.899], [8.324, 0.434, 9.673], [6.847, 3.661, 7.215], [9.587, 0.446, 4.241], [3.099, 4.067, 3.687], [6.239, 6.301, 7.381], [9.485, 6.31, 0.97], [8.156, 7.817, 9.329], [1.563, 6.467, 7.9]], "Si": [[0.577, 1.784, 4.424], [9.113, 1.723, 0.338], [4.738, 6.561, 7.929], [7.804, 9.018, 0.466], [8.505, 6.29, 9.616], [5.669, 1.397, 3.443], [8.272, 2.975, 3.041], [5.102, 6.079, 3.705], [9.656, 5.171, 2.104], [0.721, 5.159, 7.832], [2.229, 7.823, 1.186], [4.751, 9.129, 9.91], [9.629, 4.763, 4.938], [5.914, 8.834, 5.1]]}}, "structure_relaxed_by_dft": {"cubic_cell_side_angstrom": 9.929, "positions_angstrom": {"Al": [[1.174, 8.119, 8.238], [6.588, 4.58, 1.436], [7.16, 3.654, 8.886], [3.912, 5.097, 0.815], [8.256, 9.485, 3.503], [3.315, 7.733, 5.453], [1.045, 9.668, 6.167], [6.725, 5.061, 6.274], [1.58, 3.161, 0.315], [3.224, 2.487, 2.759], [1.837, 2.962, 6.867], [3.999, 9.66, 7.508], [8.477, 7.753, 6.072], [2.323, 5.522, 3.147], [0.577, 7.711, 3.853], [4.627, 2.085, 0.349], [4.163, 3.638, 5.102]], "N": [[8.131, 4.536, 2.414], [3.297, 3.282, 0.928], [9.404, 3.166, 4.32], [5.181, 5.419, 2.17], [4.403, 9.177, 5.771], [6.505, 0.041, 3.936], [1.155, 1.555, 6.012], [0.491, 5.756, 3.654], [4.43, 0.675, 9.102]], "O": [[5.919, 7.372, 4.242], [2.559, 6.169, 1.454], [1.307, 8.23, 9.916], [0.811, 1.622, 0.186], [4.648, 8.168, 8.51], [3.713, 8.509, 1.046], [0.713, 4.537, 6.263], [9.151, 5.554, 8.296], [1.722, 1.783, 3.269], [7.209, 5.303, 9.825], [1.635, 8.255, 5.161], [3.737, 6.566, 6.662], [9.785, 8.506, 7.035], [1.514, 8.218, 2.55], [8.452, 8.856, 1.907], [6.031, 3.204, 0.3], [6.202, 9.018, 0.64], [8.744, 1.833, 1.951], [8.644, 2.991, 9.453], [7.054, 8.654, 6.226], [3.513, 6.592, 4.009], [0.81, 4.133, 1.557], [3.438, 3.43, 6.611], [4.463, 2.092, 4.309], [4.711, 1.39, 2.054], [1.374, 3.793, 8.487], [4.327, 5.646, 9.168], [8.872, 7.995, 4.371], [6.733, 2.621, 3.322], [8.375, 5.664, 5.613], [2.238, 9.314, 7.49], [5.481, 4.89, 4.908], [8.355, 0.421, 9.679], [6.854, 3.643, 7.21], [9.599, 0.431, 4.255], [3.046, 4.053, 3.734], [6.219, 6.299, 7.364], [9.466, 6.3, 0.955], [8.129, 7.804, 9.333], [1.566, 6.46, 7.966]], "Si": [[0.59, 1.769, 4.417], [9.147, 1.705, 0.339], [4.726, 6.573, 7.921], [7.808, 9.016, 0.466], [8.48, 6.274, 9.604], [5.663, 1.392, 3.431], [8.283, 2.976, 3.017], [5.108, 6.085, 3.709], [9.648, 5.168, 2.089], [0.724, 5.163, 7.837], [2.242, 7.841, 1.201], [4.752, 9.135, 9.897], [9.624, 4.763, 4.929], [5.908, 8.846, 5.099]]}}, "run_times": ["a learned potential's quench at 7 K/ps in LAMMPS, 4 melts to a run, 4 runs (399 to 402 atoms): 4,085 to 4,207 s each on 4 vCPUs (AMD EPYC).", "a learned potential's quench of 6 small cells in LAMMPS (80 atoms): 241 s on 4 vCPUs (AMD EPYC).", "r²SCAN relaxation, 6 runs (80 to 82 atoms): 17 to 52 s each on 16 vCPUs (Intel Xeon).", "r²SCAN single point, 6 runs (80 to 82 atoms): 6 to 22 s each on 16 vCPUs (Intel Xeon).", "HSE06 single point, 6 runs (80 to 82 atoms): 15 to 38 s each on 16 vCPUs (Intel Xeon)."]}